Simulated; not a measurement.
{"material": "Aea2 Si₂CN₄(100) on P6₃mc CdS(11-20)", "family": "junctions of semiconductors and insulators", "design": {"substrate": "CdS", "film": "Si2CN4", "fit": 1}, "method": "One abrupt interface between two stoichiometric slabs in vacuum, at 0 K, with the film strained to the substrate. Indices are on the axes of each space group's standard setting. Each crystal was relaxed beforehand in r²SCAN+rVV10 in VASP. The learned potential PET-MAD ranked its faces and endings, and with D3 chose the arrangement, and but for magnetic metals and some other magnets set the film's thinning and inner displacements and each slab's far face, which DFT holds as they are. r²SCAN+rVV10 in our DFT code (PAW, 480 eV, dipole correction) relaxed up to 6 Å on each side of the interface, and the same atoms of each slab alone, for up to three pairs of endings. The values are those of the pair with the highest work of separation less the cost of its two cuts, which is the potential's less what the bare slabs gain in DFT. Band edges are those of the unstrained bulk crystals in HSE06, plus any spin–orbit shift from r²SCAN in VASP, lined up by the atoms' potentials in each slab's middle, and followed to the interface along any field there.", "check_against_measurements": {"summary": "The valence offsets were compared with published measurements on 103 pairs, whatever face was measured, and the conduction offsets on 40, many of them derived from measured gaps. They were 0.91 and 0.93 eV off (root mean square). Half of the valence offsets were within 0.38 eV, but 19 missed by over 1 eV, and the worst by 3.9 eV. Sorted afterwards, those with a face that is said to be made neutral by a partly filled plane, or with a warning of a field, did no better than predicting no change, and those with a gap of over 6 eV were about 1.2 eV off. The work and the dipole are unchecked. About a fifth of the library was added after this comparison: most of its magnets, ordered alloys and semimetals, every crystal of over 24 atoms, and those with Pr, Nd or a noble gas.", "properties": {"valence offset": {"bar": "missed, with a mean error in a change of 0.92 eV, against a bar of 0.35 and 1.76 for predicting no change", "least_change_taken_as_resolved": "0.95 eV"}, "conduction offset": {"bar": "missed, with a mean error in a change of 0.70 eV, against a bar of 0.35 and 1.42 for predicting no change", "least_change_taken_as_resolved": "0.95 eV"}}}, "known_limit": "Our DFT code often warns that a k-mesh, which is shifted off Γ, lacks the crystal's symmetry. For 107 bulk crystals with that warning, the HSE06 gaps were within 0.1 eV of VASP's. Its effect on the slabs is untested.", "warnings": ["Nothing tests how far the two crystals would react in time, or whether this interface could be grown. Other faces, endings or oxygen contents can give very different values."], "caution": "Some of these results are doubtful; see the notes after them.", "substrate": {"formula": "CdS", "space_group": "P6_3mc", "lattice_lengths_A": [4.149, 4.149, 6.761], "face": "(11-20)", "cells_in_the_ending": 1, "outer_planes_before_relaxing": "Cd₂S₂, Cd₂S₂ at 2.1 Å", "on_the_relaxed_bare_face": "each element's outermost atom lies at a depth of 0.0 Å for S and 0.6 Å for Cd", "hse06_gap_eV": 2.19, "r2scan_rvv10_gap_without_spin_orbit_coupling_eV": 1.59, "spin_orbit_coupling_included": true, "bare_ionisation_energy_eV": 6.68, "bare_electron_affinity_eV": 4.49}, "film": {"formula": "Si2CN4", "space_group": "Aea2", "lattice_lengths_A": [5.447, 13.937, 4.835], "face": "(100)", "cells_in_the_ending": 1, "outer_planes_before_relaxing": "SiN, CN₂ at 0.7 Å, SiN at 1.3 Å, SiN at 2.8 Å", "on_the_relaxed_bare_face": "each element's outermost atom lies at a depth of 0.0 Å for N, 0.2 Å for C and 0.4 Å for Si", "note": "The lattice lengths are the unstrained crystal's, and the bare levels the strained film's.", "hse06_gap_eV": 5.77, "r2scan_rvv10_gap_without_spin_orbit_coupling_eV": 4.9, "spin_orbit_coupling_included": false, "bare_ionisation_energy_eV": 7.59, "bare_electron_affinity_eV": 1.82}, "fit": "3 cells of Si₂CN₄(100) on 2 of CdS(11-20), with [013] along [1-101], in 97.2 Å² and 219 atoms; the film is strained by −0.9% and −3.0% in the plane and +1.8% along its normal", "values": {"valence_offset_eV": -0.31, "conduction_offset_eV": 3.27, "work_of_separation_J_per_m2": 0.72, "shortest_distance_across_A": 2.18, "interface_dipole_eV": 0.61, "alignment": "straddling (type I), with the lower conduction edge in CdS and the higher valence edge in CdS"}, "standard_errors": {}, "definitions": {"valence_offset_eV": "The film's valence edge less the substrate's.", "conduction_offset_eV": "The film's conduction edge less the substrate's.", "work_of_separation_J_per_m2": "The energy to part the interface into two relaxed slabs, with the film still strained.", "shortest_distance_across_A": "The shortest distance between an atom of the substrate and one of the film.", "interface_dipole_eV": "How far joining raises the film's levels against the substrate's, from where a common vacuum level puts them."}, "search": ["the learned potential PET-MAD, with D3's dispersion, relaxed 32 placings, and has a work of separation of 0.73 J/m² for this one", "CdS ends, before relaxing and in one cell of its face, in Cd₂S₂, Cd₂S₂ at 2.1 Å", "Si₂CN₄ ends, before relaxing and in one cell of its face, in SiN, CN₂ at 0.7 Å, SiN at 1.3 Å, SiN at 2.8 Å"], "other_endings": [], "bonding": "shortest distance across 2.18 Å (N–Cd, the film's atom first); contacts within 1.17 times their covalent radii and 0.7 Å of both atoms' shortest: N–Cd 3.1 per nm² at 2.18–2.45 Å, Si–S 2.1 per nm² at 2.19–2.21 Å", "structure": {"cell_A": [[6.761, 7.187, 0.0], [-6.761, 7.187, 0.0], [0.0, 0.0, 50.4]], "symbols": "Cd Cd S S Cd Cd S S Cd Cd S S Cd Cd S S Cd Cd S S Cd Cd S S Cd Cd S S Cd Cd S S Cd Cd S S Cd Cd S S Cd Cd S S Cd Cd S S Cd Cd S S Cd Cd S S Cd Cd S S Cd Cd S S Cd Cd S S Cd Cd S S N Si N C N Si N N Si N C N Si N N Si N C N Si N N Si N C N Si N N Si N C N Si N N Si N C N Si N N Si N C N Si N N Si N C N Si N N Si N C N Si N N Si N C N Si N N Si N C N Si N N Si N C N Si N N Si N C N Si N N Si N C N Si N N Si N C N Si N N Si N C N Si N N Si N C N Si N N Si N C N Si N N Si N C N Si N N Si N C N Si N N Si N C N Si N", "substrate_atoms": 72, "positions_from_the_learned_potential_A": [[-0.33, 4.38, 7.68], [-3.71, 9.99, 7.68], [4.12, 4.92, 7.07], [0.74, 2.27, 7.07], [-0.01, 1.17, 9.19], [3.37, 6.02, 9.19], [-2.57, 8.43, 9.29], [0.81, 5.95, 9.29], [-0.02, 4.77, 11.38], [-3.4, 9.6, 11.38], [4.19, 4.81, 11.31], [0.81, 2.37, 11.31], [0.0, 1.2, 13.41], [3.38, 5.99, 13.41], [-2.54, 8.38, 13.41], [0.84, 5.99, 13.41], [0.0, 4.79, 15.48], [-3.38, 9.58, 15.48], [4.22, 4.79, 15.48], [0.84, 2.4, 15.48], [0.0, 1.2, 17.56], [3.38, 5.99, 17.56], [-2.54, 8.38, 17.56], [0.84, 5.99, 17.56], [-0.0, 4.85, 19.66], [-3.35, 9.59, 19.62], [4.22, 4.8, 19.6], [0.85, 2.45, 19.61], [-0.07, 1.02, 21.45], [3.34, 5.9, 21.71], [-2.5, 8.47, 21.72], [0.8, 5.94, 21.82], [-0.03, 4.55, 23.82], [-3.56, 9.79, 23.6], [4.14, 4.84, 23.76], [0.71, 1.86, 23.76], [-0.33, 11.57, 7.68], [3.05, 9.99, 7.68], [-2.64, 4.92, 7.07], [0.74, 9.46, 7.07], [-0.01, 8.35, 9.19], [-3.39, 6.02, 9.19], [4.19, 8.43, 9.29], [0.81, 13.13, 9.29], [-0.02, 11.95, 11.38], [3.36, 9.6, 11.38], [-2.57, 4.81, 11.31], [0.81, 9.56, 11.31], [0.0, 8.38, 13.41], [-3.38, 5.99, 13.41], [4.22, 8.38, 13.41], [0.84, 13.18, 13.41], [0.0, 11.98, 15.48], [3.38, 9.58, 15.48], [-2.54, 4.79, 15.48], [0.84, 9.58, 15.48], [0.0, 8.38, 17.56], [-3.38, 5.99, 17.56], [4.22, 8.38, 17.56], [0.84, 13.18, 17.56], [-0.01, 11.87, 19.55], [3.35, 9.6, 19.58], [-2.54, 4.79, 19.62], [0.81, 9.48, 19.71], [0.03, 8.35, 21.9], [-3.27, 6.06, 21.71], [4.17, 8.35, 21.65], [0.93, 13.12, 21.52], [-0.15, 12.44, 23.68], [3.47, 10.07, 23.26], [-2.45, 5.08, 23.84], [0.92, 10.03, 23.73], [0.02, 1.42, 43.33], [-0.23, 2.94, 42.93], [-1.66, 3.77, 43.09], [-2.84, 3.47, 43.14], [-4.01, 8.07, 43.22], [-5.53, 7.92, 42.44], [0.97, 3.84, 42.15], [-5.36, 8.6, 40.82], [1.71, 3.1, 40.75], [-3.39, 10.62, 40.76], [4.48, 8.15, 40.31], [5.6, 8.17, 39.87], [0.49, 0.69, 39.55], [0.91, 3.83, 39.41], [0.84, 1.42, 38.03], [0.48, 3.09, 37.91], [-1.09, 3.64, 37.6], [-2.23, 3.34, 37.36], [-3.37, 7.86, 37.15], [-5.01, 7.83, 36.78], [1.41, 3.77, 36.65], [-5.35, 8.55, 35.27], [1.74, 3.03, 35.14], [-3.38, 10.26, 34.79], [4.52, 8.13, 34.56], [-1.1, 1.22, 34.32], [0.47, 0.69, 34.0], [0.84, 3.82, 33.89], [0.84, 1.42, 32.48], [0.48, 3.09, 32.37], [-1.09, 3.64, 32.05], [-2.23, 3.34, 31.82], [-3.37, 7.86, 31.6], [-5.01, 7.83, 31.24], [1.41, 3.77, 31.1], [-5.42, 8.53, 29.7], [1.62, 3.03, 29.56], [-3.59, 10.52, 28.97], [4.31, 8.16, 28.91], [5.5, 8.1, 28.81], [0.37, 0.69, 28.4], [0.51, 3.76, 28.48], [0.7, 1.57, 26.9], [0.26, 3.3, 26.82], [-1.47, 3.24, 26.58], [-2.56, 2.86, 26.25], [-3.77, 8.14, 25.42], [-5.52, 7.85, 25.52], [1.01, 4.42, 25.73], [0.02, 11.0, 43.33], [-0.23, 12.52, 42.93], [5.1, 6.17, 43.09], [3.92, 5.87, 43.14], [2.75, 10.46, 43.22], [1.23, 10.31, 42.44], [-5.79, 6.24, 42.15], [1.4, 11.0, 40.82], [-5.05, 5.5, 40.75], [-3.39, 5.83, 40.76], [-2.28, 10.55, 40.31], [-1.16, 10.56, 39.87], [0.49, 10.27, 39.55], [-5.85, 6.22, 39.41], [0.84, 11.0, 38.03], [0.48, 12.67, 37.91], [5.67, 6.04, 37.6], [4.53, 5.73, 37.36], [3.39, 10.25, 37.15], [1.75, 10.23, 36.78], [-5.35, 6.17, 36.65], [1.41, 10.95, 35.27], [-5.02, 5.43, 35.14], [-3.38, 5.47, 34.79], [-2.24, 10.52, 34.56], [-1.1, 10.8, 34.32], [0.47, 10.28, 34.0], [0.84, 13.4, 33.89], [0.84, 11.0, 32.48], [0.48, 12.67, 32.37], [5.67, 6.04, 32.05], [4.53, 5.73, 31.82], [3.39, 10.25, 31.6], [1.75, 10.23, 31.24], [-5.35, 6.17, 31.1], [1.4, 10.98, 29.71], [-5.13, 5.48, 29.53], [-3.54, 5.84, 29.02], [-2.39, 10.62, 29.03], [-1.21, 10.82, 29.07], [0.32, 10.29, 28.56], [0.67, 13.35, 28.26], [0.66, 10.77, 26.89], [0.19, 12.53, 26.77], [-1.54, 12.55, 26.75], [4.08, 5.73, 26.74], [3.13, 9.64, 25.81], [1.41, 9.53, 25.79], [0.77, 13.43, 25.46], [0.02, 6.21, 43.33], [-0.23, 7.73, 42.93], [-1.66, 8.56, 43.09], [-2.84, 8.26, 43.14], [2.75, 5.67, 43.22], [1.23, 5.52, 42.44], [0.97, 8.63, 42.15], [1.4, 6.21, 40.82], [1.71, 7.89, 40.75], [3.37, 8.22, 40.76], [-2.28, 5.76, 40.31], [-1.16, 5.77, 39.87], [0.49, 5.48, 39.55], [0.91, 8.62, 39.41], [0.84, 6.21, 38.03], [0.48, 7.88, 37.91], [-1.09, 8.43, 37.6], [-2.23, 8.13, 37.36], [3.39, 5.46, 37.15], [1.75, 5.44, 36.78], [1.41, 8.56, 36.65], [1.41, 6.15, 35.27], [1.74, 7.82, 35.14], [3.38, 7.87, 34.79], [-2.24, 5.73, 34.56], [-1.1, 6.01, 34.32], [0.47, 5.48, 34.0], [0.84, 8.61, 33.89], [0.84, 6.21, 32.48], [0.48, 7.88, 32.37], [-1.09, 8.43, 32.05], [-2.23, 8.13, 31.82], [3.39, 5.46, 31.6], [1.75, 5.44, 31.24], [1.41, 8.56, 31.1], [1.38, 6.17, 29.75], [1.59, 7.86, 29.57], [3.11, 8.3, 28.97], [-2.43, 5.68, 29.44], [-1.29, 5.57, 29.83], [0.12, 5.37, 28.9], [0.37, 8.59, 28.6], [-0.04, 6.15, 27.43], [-0.27, 7.79, 27.23], [-1.86, 8.3, 26.89], [-2.82, 8.17, 26.19], [2.94, 6.16, 26.76], [1.31, 6.03, 26.33], [0.88, 7.88, 25.95]], "relaxed_positions_A": [[-0.33, 4.38, 7.68], [-3.71, 9.99, 7.68], [4.12, 4.92, 7.07], [0.74, 2.27, 7.07], [-0.01, 1.17, 9.19], [3.37, 6.02, 9.19], [-2.57, 8.43, 9.29], [0.81, 5.95, 9.29], [-0.02, 4.77, 11.38], [-3.4, 9.6, 11.38], [4.19, 4.81, 11.31], [0.81, 2.37, 11.31], [0.0, 1.2, 13.41], [3.38, 5.99, 13.41], [-2.54, 8.38, 13.41], [0.84, 5.99, 13.41], [0.0, 4.79, 15.48], [-3.38, 9.58, 15.48], [4.22, 4.79, 15.48], [0.84, 2.4, 15.48], [0.0, 1.2, 17.56], [3.38, 5.99, 17.56], [-2.54, 8.38, 17.56], [0.84, 5.99, 17.56], [-0.01, 4.85, 19.66], [-3.35, 9.59, 19.63], [4.22, 4.8, 19.6], [0.86, 2.45, 19.61], [-0.07, 1.02, 21.45], [3.34, 5.92, 21.71], [-2.51, 8.47, 21.73], [0.8, 5.93, 21.82], [-0.04, 4.55, 23.83], [-3.59, 9.8, 23.61], [4.14, 4.85, 23.77], [0.68, 1.86, 23.76], [-0.33, 11.57, 7.68], [3.05, 9.99, 7.68], [-2.64, 4.92, 7.07], [0.74, 9.46, 7.07], [-0.01, 8.35, 9.19], [-3.39, 6.02, 9.19], [4.19, 8.43, 9.29], [0.81, 13.13, 9.29], [-0.02, 11.95, 11.38], [3.36, 9.6, 11.38], [-2.57, 4.81, 11.31], [0.81, 9.56, 11.31], [0.0, 8.38, 13.41], [-3.38, 5.99, 13.41], [4.22, 8.38, 13.41], [0.84, 13.18, 13.41], [0.0, 11.98, 15.48], [3.38, 9.58, 15.48], [-2.54, 4.79, 15.48], [0.84, 9.58, 15.48], [0.0, 8.38, 17.56], [-3.38, 5.99, 17.56], [4.22, 8.38, 17.56], [0.84, 13.18, 17.56], [-0.01, 11.86, 19.56], [3.34, 9.6, 19.58], [-2.54, 4.79, 19.62], [0.81, 9.48, 19.71], [0.01, 8.35, 21.9], [-3.28, 6.06, 21.72], [4.17, 8.35, 21.65], [0.93, 13.12, 21.51], [-0.14, 12.44, 23.69], [3.46, 10.06, 23.29], [-2.47, 5.09, 23.85], [0.91, 10.02, 23.72], [0.02, 1.41, 43.34], [-0.23, 2.94, 42.93], [-1.65, 3.77, 43.09], [-2.84, 3.47, 43.15], [-4.01, 8.06, 43.22], [-5.52, 7.91, 42.45], [0.98, 3.84, 42.15], [-5.36, 8.6, 40.83], [1.71, 3.09, 40.76], [-3.39, 10.61, 40.77], [4.48, 8.15, 40.31], [5.6, 8.16, 39.88], [0.49, 0.69, 39.56], [0.91, 3.82, 39.41], [0.84, 1.42, 38.03], [0.48, 3.09, 37.92], [-1.09, 3.64, 37.6], [-2.23, 3.33, 37.37], [-3.37, 7.85, 37.15], [-5.01, 7.83, 36.79], [1.41, 3.77, 36.65], [-5.35, 8.55, 35.27], [1.74, 3.03, 35.15], [-3.38, 10.26, 34.8], [4.52, 8.12, 34.56], [-1.1, 1.22, 34.33], [0.47, 0.69, 34.01], [0.84, 3.81, 33.9], [0.84, 1.42, 32.49], [0.48, 3.09, 32.37], [-1.09, 3.64, 32.06], [-2.23, 3.33, 31.82], [-3.37, 7.85, 31.61], [-5.01, 7.83, 31.24], [1.41, 3.77, 31.11], [-5.42, 8.53, 29.7], [1.63, 3.03, 29.56], [-3.58, 10.52, 28.97], [4.31, 8.17, 28.9], [5.51, 8.11, 28.81], [0.38, 0.68, 28.41], [0.52, 3.75, 28.48], [0.71, 1.57, 26.9], [0.27, 3.3, 26.83], [-1.47, 3.24, 26.57], [-2.55, 2.85, 26.24], [-3.77, 8.15, 25.41], [-5.52, 7.85, 25.52], [1.0, 4.43, 25.73], [0.02, 10.99, 43.34], [-0.23, 12.52, 42.93], [5.11, 6.16, 43.09], [3.92, 5.86, 43.15], [2.76, 10.46, 43.22], [1.24, 10.31, 42.45], [-5.78, 6.23, 42.15], [1.4, 10.99, 40.83], [-5.05, 5.49, 40.76], [-3.39, 5.82, 40.77], [-2.28, 10.55, 40.31], [-1.16, 10.56, 39.88], [0.49, 10.27, 39.56], [-5.85, 6.22, 39.41], [0.84, 11.0, 38.03], [0.48, 12.67, 37.92], [5.67, 6.03, 37.6], [4.53, 5.73, 37.37], [3.39, 10.25, 37.15], [1.75, 10.22, 36.79], [-5.35, 6.16, 36.65], [1.41, 10.94, 35.27], [-5.02, 5.42, 35.15], [-3.38, 5.47, 34.8], [-2.24, 10.52, 34.56], [-1.1, 10.8, 34.33], [0.47, 10.27, 34.01], [0.84, 13.39, 33.9], [0.84, 11.0, 32.49], [0.48, 12.67, 32.37], [5.67, 6.03, 32.06], [4.53, 5.73, 31.82], [3.39, 10.25, 31.61], [1.75, 10.22, 31.24], [-5.35, 6.16, 31.11], [1.41, 10.98, 29.71], [-5.12, 5.48, 29.54], [-3.54, 5.86, 29.04], [-2.39, 10.64, 29.02], [-1.2, 10.83, 29.05], [0.33, 10.28, 28.56], [0.68, 13.34, 28.26], [0.67, 10.77, 26.89], [0.2, 12.53, 26.78], [-1.53, 12.57, 26.74], [4.09, 5.74, 26.74], [3.14, 9.63, 25.79], [1.42, 9.53, 25.79], [0.77, 13.42, 25.46], [0.02, 6.2, 43.34], [-0.23, 7.73, 42.93], [-1.65, 8.56, 43.09], [-2.84, 8.26, 43.15], [2.76, 5.67, 43.22], [1.24, 5.52, 42.45], [0.98, 8.63, 42.15], [1.4, 6.2, 40.83], [1.71, 7.89, 40.76], [3.37, 8.22, 40.77], [-2.28, 5.75, 40.31], [-1.16, 5.77, 39.88], [0.49, 5.48, 39.56], [0.91, 8.61, 39.41], [0.84, 6.21, 38.03], [0.48, 7.88, 37.92], [-1.09, 8.43, 37.6], [-2.23, 8.12, 37.37], [3.39, 5.46, 37.15], [1.75, 5.43, 36.79], [1.41, 8.56, 36.65], [1.41, 6.15, 35.27], [1.74, 7.82, 35.15], [3.38, 7.86, 34.8], [-2.24, 5.73, 34.56], [-1.1, 6.01, 34.33], [0.47, 5.48, 34.01], [0.84, 8.6, 33.9], [0.84, 6.21, 32.49], [0.48, 7.88, 32.37], [-1.09, 8.43, 32.06], [-2.23, 8.12, 31.82], [3.39, 5.46, 31.61], [1.75, 5.43, 31.24], [1.41, 8.56, 31.11], [1.38, 6.16, 29.76], [1.6, 7.85, 29.58], [3.11, 8.3, 28.97], [-2.42, 5.68, 29.45], [-1.29, 5.55, 29.85], [0.11, 5.36, 28.91], [0.38, 8.58, 28.6], [-0.04, 6.15, 27.44], [-0.27, 7.79, 27.23], [-1.85, 8.32, 26.88], [-2.81, 8.18, 26.18], [2.93, 6.13, 26.77], [1.31, 6.03, 26.33], [0.89, 7.87, 25.95]], "largest_force_eV_per_A": 0.059}, "notes_on_the_results": {"warnings": ["In the joined cell, through much of the slab of Si₂CN₄, some distances between neighbours have changed by about 0.3 Å beyond any strain, so it may no longer have the structure that is named."]}, "run_times": ["structure search with the learned potential PET-MAD and D3 (219 atoms): 1,111 s on 16 vCPUs (AMD EPYC).", "r²SCAN+rVV10 potentials and edges of a bulk crystal in our DFT code, 2 runs (4 to 14 atoms): 5 s each on 16 vCPUs (AMD EPYC, Intel Xeon).", "HSE06 band edges of a bulk crystal in our DFT code, 2 runs (4 to 14 atoms): 16 to 23 s each on 16 vCPUs (AMD EPYC, Intel Xeon).", "r²SCAN+rVV10 relaxation of a slab in our DFT code, 3 runs (72 to 219 atoms): 27 to 667 s each on 16 vCPUs (AMD EPYC, Intel Xeon).", "r²SCAN+rVV10 single point of a slab in our DFT code, 3 runs (72 to 219 atoms): 21 to 153 s each on 16 vCPUs (AMD EPYC)."]}